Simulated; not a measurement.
{"material": "Fd-3m Gd₂Ti₂O₇(110) on Pnma ScAlO₃(100)", "family": "junctions of semiconductors and insulators", "design": {"substrate": "ScAlO3", "film": "Gd2Ti2O7", "fit": 1}, "method": "One abrupt interface between two stoichiometric slabs in vacuum, at 0 K, with the film strained to the substrate. Indices are on the axes of each space group's standard setting. Each crystal was relaxed beforehand in r²SCAN+rVV10 in VASP. The learned potential PET-MAD ranked its faces and endings, and with D3 chose the arrangement, and but for magnetic metals and some other magnets set the film's thinning and inner displacements and each slab's far face, which DFT holds as they are. r²SCAN+rVV10 in our DFT code (PAW, 480 eV, dipole correction) relaxed up to 6 Å on each side of the interface, and the same atoms of each slab alone, for up to three pairs of endings. The values are those of the pair with the highest work of separation less the cost of its two cuts, which is the potential's less what the bare slabs gain in DFT. Band edges are those of the unstrained bulk crystals in HSE06, plus any spin–orbit shift from r²SCAN in VASP, lined up by the atoms' potentials in each slab's middle, and followed to the interface along any field there.", "check_against_measurements": {"summary": "The valence offsets were compared with published measurements on 103 pairs, whatever face was measured, and the conduction offsets on 40, many of them derived from measured gaps. They were 0.91 and 0.93 eV off (root mean square). Half of the valence offsets were within 0.38 eV, but 19 missed by over 1 eV, and the worst by 3.9 eV. Sorted afterwards, those with a face that is said to be made neutral by a partly filled plane, or with a warning of a field, did no better than predicting no change, and those with a gap of over 6 eV were about 1.2 eV off. The work and the dipole are unchecked. About a fifth of the library was added after this comparison: most of its magnets, ordered alloys and semimetals, every crystal of over 24 atoms, and those with Pr, Nd or a noble gas.", "properties": {"valence offset": {"bar": "missed, with a mean error in a change of 0.92 eV, against a bar of 0.35 and 1.76 for predicting no change", "least_change_taken_as_resolved": "0.95 eV"}, "conduction offset": {"bar": "missed, with a mean error in a change of 0.70 eV, against a bar of 0.35 and 1.42 for predicting no change", "least_change_taken_as_resolved": "0.95 eV"}}}, "known_limit": "Where our DFT code holds a lanthanide's 4f shell in the core, it uses pslibrary's PAW files with an added f projector. That projector was set by agreement with VASP, so a repeat in VASP isn't wholly independent.", "warnings": ["The 4f electrons of Gd are held in the core, as for a trivalent atom, by pslibrary's PAW files with an added f projector that was set by agreement with VASP.", "Nothing tests how far the two crystals would react in time, or whether this interface could be grown. Other faces, endings or oxygen contents can give very different values."], "caution": "Some of these results are doubtful; see the notes after them.", "substrate": {"formula": "ScAlO3", "space_group": "Pnma", "lattice_lengths_A": [5.224, 7.183, 4.926], "face": "(100)", "cells_in_the_ending": 1, "outer_planes_before_relaxing": "O₂, ScO at 0.7 Å, Al₂O at 1.1 Å, Sc at 1.4 Å", "on_the_relaxed_bare_face": "each element's outermost atom lies at a depth of 0.0 Å for O, 0.6 Å for Sc and 0.9 Å for Al", "hse06_gap_eV": 6.54, "r2scan_rvv10_gap_without_spin_orbit_coupling_eV": 5.15, "spin_orbit_coupling_included": false, "bare_ionisation_energy_eV": 7.93, "bare_electron_affinity_eV": 1.39}, "film": {"formula": "Gd2Ti2O7", "space_group": "Fd-3m", "lattice_lengths_A": [10.132, 10.132, 10.132], "face": "(110)", "cells_in_the_ending": 1, "outer_planes_before_relaxing": "O₂, GdTi at 0.3 Å, O₂ at 0.7 Å, Gd₂Ti₂O₆ at 2.1 Å (the cut goes through a plane of O₄, and leaves it partly filled, with O₂)", "on_the_relaxed_bare_face": "each element's outermost atom lies at a depth of 0.0 Å for O, 0.3 Å for Gd and 0.4 Å for Ti", "note": "The lattice lengths are the unstrained crystal's, and the bare levels the strained film's.", "hse06_gap_eV": 4.49, "r2scan_rvv10_gap_without_spin_orbit_coupling_eV": 3.29, "spin_orbit_coupling_included": true, "bare_ionisation_energy_eV": 6.87, "bare_electron_affinity_eV": 2.38}, "fit": "1 cell of Gd₂Ti₂O₇(110) on 2 of ScAlO₃(100), with [1-10] along [010], in 70.8 Å² and 272 atoms; the film is strained by +0.3% and −2.8% in the plane and +1.0% along its normal", "values": {"valence_offset_eV": 0.66, "conduction_offset_eV": -1.38, "work_of_separation_J_per_m2": 1.48, "shortest_distance_across_A": 1.97, "interface_dipole_eV": -0.39, "alignment": "straddling (type I), with the lower conduction edge in Gd₂Ti₂O₇ and the higher valence edge in Gd₂Ti₂O₇"}, "standard_errors": {}, "definitions": {"valence_offset_eV": "The film's valence edge less the substrate's.", "conduction_offset_eV": "The film's conduction edge less the substrate's.", "work_of_separation_J_per_m2": "The energy to part the interface into two relaxed slabs, with the film still strained.", "shortest_distance_across_A": "The shortest distance between an atom of the substrate and one of the film.", "interface_dipole_eV": "How far joining raises the film's levels against the substrate's, from where a common vacuum level puts them."}, "search": ["the learned potential PET-MAD, with D3's dispersion, relaxed 32 placings, and has a work of separation of 1.53 J/m² for this one", "ScAlO₃ ends, before relaxing and in one cell of its face, in O₂, ScO at 0.7 Å, Al₂O at 1.1 Å, Sc at 1.4 Å", "Gd₂Ti₂O₇ ends, before relaxing and in one cell of its face, in O₂, GdTi at 0.3 Å, O₂ at 0.7 Å, Gd₂Ti₂O₆ at 2.1 Å (the cut goes through a plane of O₄, and leaves it partly filled, with O₂)", "the potential has no spin, and was given Y in place of Gd"], "other_endings": [], "bonding": "shortest distance across 1.97 Å (O–Al, the film's atom first); contacts within 1.17 times their covalent radii and 0.7 Å of both atoms' shortest: O–Al 2.8 per nm² at 1.97 Å, O–Sc 4.2 per nm² at 2.19–2.32 Å, Gd–O 7.1 per nm² at 2.27–2.45 Å", "structure": {"cell_A": [[0.0, 7.183, 0.0], [-9.851, 0.0, 0.0], [0.0, 0.0, 53.76]], "symbols": "O O Sc O Al Al O Sc O O O O Sc O Al Al O Sc O O O O Sc O Al Al O Sc O O O O Sc O Al Al O Sc O O O O Sc O Al Al O Sc O O O O Sc O Al Al O Sc O O O O Sc O Al Al O Sc O O O O Sc O Al Al O Sc O O O O Sc O Al Al O Sc O O O O Sc O Al Al O Sc O O O O Sc O Al Al O Sc O O O O Sc O Al Al O Sc O O O O Sc O Al Al O Sc O O O O Sc O Al Al O Sc O O O O Gd Ti O O Gd Gd Ti Ti O O O O O O O O O O Gd Gd Ti Ti O O O O Gd Gd Ti Ti O O O O O O O O O O Gd Gd Ti Ti O O O O Gd Gd Ti Ti O O O O O O O O O O Gd Gd Ti Ti O O O O Gd Gd Ti Ti O O O O O O O O O O Gd Gd Ti Ti O O O O Gd Gd Ti Ti O O O O O O O O O O Gd Gd Ti Ti O O O O Gd Gd Ti Ti O O O O O O O O Gd Ti O O", "substrate_atoms": 140, "positions_from_the_learned_potential_A": [[-1.66, 3.43, 6.65], [-1.66, 0.16, 6.65], [-2.31, 5.39, 7.25], [-4.39, 1.8, 7.19], [-5.03, 0.12, 7.61], [-5.03, 3.47, 7.6], [-0.35, 5.39, 7.58], [-2.44, 1.8, 7.66], [-3.45, 4.02, 8.49], [-3.45, 6.75, 8.49], [-0.92, 3.17, 9.17], [-0.92, 0.42, 9.17], [-4.77, 5.39, 9.74], [-3.07, 1.8, 9.84], [-2.48, 0.03, 10.09], [-2.48, 3.56, 10.09], [-1.88, 5.39, 10.27], [-0.1, 1.8, 10.5], [-3.97, 4.04, 11.14], [-3.97, 6.74, 11.14], [-1.52, 3.16, 11.7], [-1.52, 0.43, 11.7], [-2.57, 5.39, 12.36], [-4.34, 1.8, 12.5], [-4.93, 0.0, 12.72], [-4.93, 3.59, 12.72], [-0.59, 5.39, 12.95], [-2.36, 1.8, 13.09], [-3.4, 4.03, 13.74], [-3.4, 6.75, 13.74], [-0.94, 3.16, 14.31], [-0.94, 0.43, 14.31], [-4.82, 5.39, 14.97], [-3.05, 1.8, 15.11], [-2.46, 0.0, 15.33], [-2.46, 3.59, 15.33], [-1.88, 5.39, 15.56], [-0.1, 1.8, 15.7], [-3.98, 4.03, 16.35], [-3.98, 6.75, 16.35], [-1.52, 3.16, 16.93], [-1.52, 0.43, 16.93], [-2.57, 5.39, 17.58], [-4.34, 1.8, 17.72], [-4.93, 0.0, 17.94], [-4.93, 3.59, 17.94], [-0.59, 5.39, 18.17], [-2.36, 1.8, 18.31], [-3.4, 4.03, 18.96], [-3.4, 6.75, 18.96], [-0.97, 3.14, 19.52], [-0.96, 0.45, 19.52], [-4.81, 5.38, 20.16], [-3.09, 1.8, 20.35], [-2.45, 0.0, 20.57], [-2.46, 3.59, 20.56], [-1.87, 5.38, 20.82], [-0.1, 1.82, 20.89], [-3.97, 4.03, 21.57], [-3.97, 6.75, 21.55], [-1.54, 3.14, 22.16], [-1.52, 0.48, 22.13], [-2.56, 5.34, 22.9], [-4.45, 1.78, 23.14], [-4.81, 7.08, 23.11], [-4.8, 3.68, 23.13], [-0.62, 5.39, 23.42], [-2.35, 1.8, 23.59], [-3.32, 3.8, 24.21], [-3.35, 6.86, 24.17], [-6.59, 3.43, 6.65], [-6.59, 0.16, 6.65], [-7.24, 5.39, 7.25], [-9.31, 1.8, 7.19], [-0.1, 0.12, 7.61], [-0.1, 3.47, 7.6], [-5.28, 5.39, 7.58], [-7.37, 1.8, 7.66], [-8.37, 4.02, 8.49], [-8.37, 6.75, 8.49], [-5.85, 3.17, 9.17], [-5.85, 0.42, 9.17], [-9.7, 5.39, 9.74], [-8.0, 1.8, 9.84], [-7.4, 0.03, 10.09], [-7.4, 3.56, 10.09], [-6.81, 5.39, 10.27], [-5.03, 1.8, 10.5], [-8.89, 4.04, 11.14], [-8.89, 6.74, 11.14], [-6.45, 3.16, 11.7], [-6.45, 0.43, 11.7], [-7.49, 5.39, 12.36], [-9.27, 1.8, 12.5], [0.0, 0.0, 12.72], [0.0, 3.59, 12.72], [-5.51, 5.39, 12.95], [-7.28, 1.8, 13.09], [-8.33, 4.03, 13.74], [-8.33, 6.75, 13.74], [-5.87, 3.16, 14.31], [-5.87, 0.43, 14.31], [-9.75, 5.39, 14.97], [-7.97, 1.8, 15.11], [-7.39, 0.0, 15.33], [-7.39, 3.59, 15.33], [-6.8, 5.39, 15.56], [-5.03, 1.8, 15.7], [-8.91, 4.03, 16.35], [-8.91, 6.75, 16.35], [-6.45, 3.16, 16.93], [-6.45, 0.43, 16.93], [-7.49, 5.39, 17.58], [-9.27, 1.8, 17.72], [0.0, 0.0, 17.94], [0.0, 3.59, 17.94], [-5.51, 5.39, 18.17], [-7.28, 1.8, 18.31], [-8.33, 4.03, 18.96], [-8.33, 6.75, 18.96], [-5.86, 3.16, 19.56], [-5.86, 0.44, 19.56], [-9.76, 5.38, 20.18], [-7.94, 1.79, 20.35], [-7.39, 7.18, 20.55], [-7.39, 3.6, 20.56], [-6.78, 5.39, 20.78], [-5.06, 1.79, 20.97], [-8.99, 3.96, 21.45], [-8.94, 6.75, 21.5], [-6.39, 3.16, 22.23], [-6.41, 0.43, 22.25], [-7.36, 5.48, 22.81], [-9.3, 1.8, 22.93], [-0.0, 7.14, 23.09], [-0.0, 3.64, 23.1], [-5.46, 5.38, 23.46], [-7.45, 1.89, 23.55], [-8.26, 4.07, 23.88], [-8.27, 6.88, 24.01], [-5.89, 3.5, 47.11], [-5.9, 6.61, 47.11], [-4.43, 1.47, 46.79], [-4.9, 5.06, 46.76], [-3.4, 6.5, 46.58], [-3.4, 3.63, 46.58], [-7.08, 6.84, 45.14], [-7.07, 3.28, 45.14], [-2.37, 6.76, 45.06], [-2.37, 3.36, 45.05], [-5.67, 1.47, 45.1], [-8.25, 5.06, 45.15], [-1.53, 5.06, 45.12], [-2.6, 1.47, 45.43], [-5.42, 5.06, 45.03], [-8.57, 1.47, 45.21], [-3.48, 6.63, 43.62], [-0.93, 0.0, 43.77], [-0.92, 2.94, 43.77], [-3.48, 3.49, 43.62], [-9.66, 5.07, 43.56], [-4.83, 1.47, 43.13], [-4.75, 5.06, 43.16], [-9.51, 1.47, 43.63], [-5.9, 3.6, 42.96], [-8.35, 2.92, 43.01], [-8.35, 0.02, 43.01], [-5.91, 6.52, 42.97], [-2.1, 3.21, 41.54], [-2.1, 6.92, 41.54], [-7.24, 3.27, 41.52], [-7.24, 6.85, 41.52], [-0.94, 5.06, 41.59], [-3.42, 1.47, 41.49], [-6.37, 1.47, 41.5], [-7.91, 5.06, 41.51], [-0.54, 1.47, 41.53], [-3.85, 5.06, 41.54], [-8.4, 2.94, 40.07], [-5.93, 3.59, 40.07], [-5.94, 6.53, 40.07], [-8.4, 0.0, 40.07], [-4.7, 1.47, 39.74], [-9.63, 5.06, 39.73], [-9.63, 1.47, 39.73], [-4.7, 5.06, 39.74], [-1.01, 7.18, 39.4], [-3.48, 6.54, 39.41], [-3.47, 3.59, 39.4], [-1.02, 2.94, 39.4], [-7.17, 6.86, 37.93], [-7.17, 3.27, 37.93], [-2.24, 6.86, 37.93], [-2.24, 3.27, 37.93], [-5.93, 1.47, 37.93], [-8.4, 5.06, 37.93], [-1.46, 5.06, 37.92], [-3.02, 1.47, 37.93], [-5.49, 5.07, 37.93], [-8.84, 1.46, 37.93], [-3.48, 6.54, 36.45], [-1.01, 7.18, 36.45], [-1.01, 2.94, 36.45], [-3.47, 3.59, 36.45], [-9.63, 5.06, 36.12], [-4.71, 1.47, 36.12], [-4.71, 5.06, 36.11], [-9.63, 1.47, 36.12], [-5.93, 3.59, 35.78], [-8.4, 2.94, 35.79], [-8.4, 0.0, 35.78], [-5.94, 6.53, 35.79], [-2.24, 3.27, 34.31], [-2.24, 6.86, 34.31], [-7.17, 3.27, 34.31], [-7.17, 6.86, 34.31], [-1.0, 5.06, 34.31], [-3.48, 1.47, 34.31], [-6.39, 1.47, 34.31], [-7.95, 5.06, 34.31], [-0.57, 1.48, 34.31], [-3.92, 5.05, 34.31], [-8.4, 2.94, 32.83], [-5.93, 3.59, 32.83], [-5.94, 6.53, 32.83], [-8.4, 0.0, 32.83], [-4.7, 1.47, 32.5], [-9.63, 5.06, 32.5], [-9.63, 1.47, 32.5], [-4.7, 5.06, 32.5], [-1.01, 7.18, 32.16], [-3.48, 6.54, 32.17], [-3.47, 3.59, 32.16], [-1.02, 2.94, 32.17], [-7.06, 6.77, 30.75], [-7.09, 3.27, 30.73], [-2.3, 6.89, 30.72], [-2.28, 3.27, 30.72], [-5.86, 1.45, 30.64], [-8.44, 5.0, 30.67], [-1.53, 5.1, 30.72], [-3.04, 1.49, 30.68], [-5.43, 4.99, 30.71], [-8.75, 1.53, 30.71], [-3.39, 6.51, 29.17], [-0.95, 0.1, 29.34], [-0.8, 2.98, 29.53], [-3.29, 3.6, 29.06], [-0.09, 5.17, 29.0], [-4.57, 1.44, 28.75], [-4.51, 5.05, 28.7], [-9.69, 1.52, 29.07], [-5.8, 3.49, 28.5], [-8.37, 2.97, 28.46], [-8.34, 6.99, 28.88], [-5.86, 6.45, 28.67], [-2.48, 3.44, 26.51], [-2.64, 6.81, 26.32], [-7.11, 3.11, 27.24], [-7.24, 6.84, 27.45], [-1.07, 5.18, 26.94], [-3.47, 1.52, 26.8], [-6.36, 1.3, 27.21], [-7.42, 5.0, 26.76], [-0.74, 1.92, 27.2], [-3.97, 5.12, 26.93], [-7.95, 2.38, 25.57], [-8.83, 0.06, 26.5], [-9.24, 5.34, 25.44], [-9.66, 1.58, 25.74], [-0.97, 0.43, 24.75], [-0.83, 3.06, 24.8]], "relaxed_positions_A": [[-1.66, 3.43, 6.65], [-1.66, 0.16, 6.65], [-2.31, 5.39, 7.25], [-4.39, 1.8, 7.19], [-5.03, 0.12, 7.61], [-5.03, 3.47, 7.6], [-0.35, 5.39, 7.58], [-2.44, 1.8, 7.66], [-3.45, 4.02, 8.49], [-3.45, 6.75, 8.49], [-0.92, 3.17, 9.17], [-0.92, 0.42, 9.17], [-4.77, 5.39, 9.74], [-3.07, 1.8, 9.84], [-2.48, 0.03, 10.09], [-2.48, 3.56, 10.09], [-1.88, 5.39, 10.27], [-0.1, 1.8, 10.5], [-3.97, 4.04, 11.14], [-3.97, 6.74, 11.14], [-1.52, 3.16, 11.7], [-1.52, 0.43, 11.7], [-2.57, 5.39, 12.36], [-4.34, 1.8, 12.5], [-4.93, 0.0, 12.72], [-4.93, 3.59, 12.72], [-0.59, 5.39, 12.95], [-2.36, 1.8, 13.09], [-3.4, 4.03, 13.74], [-3.4, 6.75, 13.74], [-0.94, 3.16, 14.31], [-0.94, 0.43, 14.31], [-4.82, 5.39, 14.97], [-3.05, 1.8, 15.11], [-2.46, 0.0, 15.33], [-2.46, 3.59, 15.33], [-1.88, 5.39, 15.56], [-0.1, 1.8, 15.7], [-3.98, 4.03, 16.35], [-3.98, 6.75, 16.35], [-1.52, 3.16, 16.93], [-1.52, 0.43, 16.93], [-2.57, 5.39, 17.58], [-4.34, 1.8, 17.72], [-4.93, 0.0, 17.94], [-4.93, 3.59, 17.94], [-0.59, 5.39, 18.17], [-2.36, 1.8, 18.31], [-3.4, 4.03, 18.96], [-3.4, 6.75, 18.96], [-0.97, 3.14, 19.51], [-0.95, 0.45, 19.52], [-4.8, 5.38, 20.16], [-3.08, 1.8, 20.35], [-2.45, -0.0, 20.56], [-2.46, 3.59, 20.56], [-1.87, 5.38, 20.82], [-0.1, 1.81, 20.9], [-3.96, 4.03, 21.56], [-3.97, 6.75, 21.54], [-1.54, 3.13, 22.16], [-1.51, 0.47, 22.14], [-2.55, 5.34, 22.89], [-4.44, 1.78, 23.13], [-4.81, 7.08, 23.1], [-4.8, 3.68, 23.13], [-0.62, 5.38, 23.42], [-2.34, 1.79, 23.59], [-3.32, 3.8, 24.21], [-3.35, 6.87, 24.17], [-6.59, 3.43, 6.65], [-6.59, 0.16, 6.65], [-7.24, 5.39, 7.25], [-9.31, 1.8, 7.19], [-0.1, 0.12, 7.61], [-0.1, 3.47, 7.6], [-5.28, 5.39, 7.58], [-7.37, 1.8, 7.66], [-8.37, 4.02, 8.49], [-8.37, 6.75, 8.49], [-5.85, 3.17, 9.17], [-5.85, 0.42, 9.17], [-9.7, 5.39, 9.74], [-8.0, 1.8, 9.84], [-7.4, 0.03, 10.09], [-7.4, 3.56, 10.09], [-6.81, 5.39, 10.27], [-5.03, 1.8, 10.5], [-8.89, 4.04, 11.14], [-8.89, 6.74, 11.14], [-6.45, 3.16, 11.7], [-6.45, 0.43, 11.7], [-7.49, 5.39, 12.36], [-9.27, 1.8, 12.5], [0.0, 0.0, 12.72], [0.0, 3.59, 12.72], [-5.51, 5.39, 12.95], [-7.28, 1.8, 13.09], [-8.33, 4.03, 13.74], [-8.33, 6.75, 13.74], [-5.87, 3.16, 14.31], [-5.87, 0.43, 14.31], [-9.75, 5.39, 14.97], [-7.97, 1.8, 15.11], [-7.39, 0.0, 15.33], [-7.39, 3.59, 15.33], [-6.8, 5.39, 15.56], [-5.03, 1.8, 15.7], [-8.91, 4.03, 16.35], [-8.91, 6.75, 16.35], [-6.45, 3.16, 16.93], [-6.45, 0.43, 16.93], [-7.49, 5.39, 17.58], [-9.27, 1.8, 17.72], [0.0, 0.0, 17.94], [0.0, 3.59, 17.94], [-5.51, 5.39, 18.17], [-7.28, 1.8, 18.31], [-8.33, 4.03, 18.96], [-8.33, 6.75, 18.96], [-5.86, 3.16, 19.56], [-5.86, 0.44, 19.56], [-9.76, 5.38, 20.17], [-7.94, 1.79, 20.35], [-7.39, 7.18, 20.55], [-7.39, 3.6, 20.56], [-6.78, 5.39, 20.78], [-5.05, 1.79, 20.97], [-8.99, 3.96, 21.44], [-8.93, 6.75, 21.51], [-6.38, 3.15, 22.22], [-6.41, 0.43, 22.25], [-7.36, 5.5, 22.8], [-9.29, 1.8, 22.93], [-0.0, 7.13, 23.1], [-0.01, 3.63, 23.1], [-5.45, 5.38, 23.45], [-7.46, 1.92, 23.57], [-8.24, 4.04, 23.85], [-8.26, 6.88, 24.02], [-5.91, 3.51, 47.21], [-5.91, 6.62, 47.21], [-4.44, 1.48, 46.9], [-4.92, 5.06, 46.86], [-3.42, 6.5, 46.69], [-3.42, 3.64, 46.69], [-7.09, 6.85, 45.25], [-7.09, 3.29, 45.24], [-2.39, 6.77, 45.16], [-2.38, 3.36, 45.16], [-5.68, 1.48, 45.21], [-8.27, 5.07, 45.26], [-1.54, 5.07, 45.23], [-2.62, 1.48, 45.54], [-5.44, 5.06, 45.14], [-8.58, 1.48, 45.32], [-3.49, 6.64, 43.73], [-0.94, 0.01, 43.88], [-0.94, 2.94, 43.88], [-3.49, 3.5, 43.73], [-9.67, 5.07, 43.67], [-4.84, 1.48, 43.24], [-4.76, 5.07, 43.26], [-9.52, 1.48, 43.74], [-5.92, 3.61, 43.07], [-8.37, 2.92, 43.12], [-8.37, 0.02, 43.12], [-5.92, 6.53, 43.07], [-2.11, 3.22, 41.65], [-2.11, 6.92, 41.64], [-7.25, 3.28, 41.62], [-7.26, 6.85, 41.62], [-0.96, 5.07, 41.7], [-3.44, 1.48, 41.6], [-6.39, 1.48, 41.61], [-7.93, 5.07, 41.61], [-0.56, 1.47, 41.64], [-3.87, 5.07, 41.65], [-8.42, 2.95, 40.17], [-5.95, 3.59, 40.18], [-5.95, 6.54, 40.18], [-8.41, 0.01, 40.17], [-4.72, 1.48, 39.84], [-9.65, 5.07, 39.84], [-9.65, 1.48, 39.84], [-4.72, 5.07, 39.84], [-1.02, 7.18, 39.51], [-3.49, 6.54, 39.51], [-3.48, 3.6, 39.51], [-1.03, 2.94, 39.51], [-7.18, 6.86, 38.03], [-7.18, 3.27, 38.03], [-2.26, 6.86, 38.03], [-2.26, 3.27, 38.03], [-5.94, 1.48, 38.03], [-8.42, 5.07, 38.03], [-1.47, 5.06, 38.03], [-3.04, 1.48, 38.03], [-5.51, 5.07, 38.03], [-8.86, 1.47, 38.03], [-3.49, 6.54, 36.55], [-1.02, 7.18, 36.56], [-1.03, 2.94, 36.56], [-3.48, 3.6, 36.56], [-9.64, 5.07, 36.22], [-4.72, 1.48, 36.22], [-4.72, 5.07, 36.22], [-9.64, 1.48, 36.22], [-5.95, 3.59, 35.89], [-8.42, 2.95, 35.89], [-8.41, 0.01, 35.89], [-5.95, 6.54, 35.89], [-2.26, 3.27, 34.41], [-2.26, 6.86, 34.41], [-7.18, 3.27, 34.41], [-7.18, 6.86, 34.41], [-1.02, 5.07, 34.41], [-3.49, 1.47, 34.41], [-6.4, 1.47, 34.41], [-7.96, 5.07, 34.41], [-0.58, 1.48, 34.41], [-3.93, 5.06, 34.41], [-8.42, 2.95, 32.94], [-5.95, 3.59, 32.94], [-5.95, 6.54, 32.94], [-8.41, 0.01, 32.94], [-4.72, 1.48, 32.6], [-9.65, 5.07, 32.6], [-9.65, 1.48, 32.6], [-4.72, 5.07, 32.6], [-1.02, 7.18, 32.27], [-3.49, 6.54, 32.27], [-3.48, 3.6, 32.27], [-1.03, 2.94, 32.27], [-7.08, 6.78, 30.83], [-7.1, 3.29, 30.79], [-2.31, 6.89, 30.82], [-2.3, 3.28, 30.82], [-5.86, 1.45, 30.71], [-8.47, 5.02, 30.74], [-1.55, 5.1, 30.82], [-3.04, 1.49, 30.79], [-5.44, 5.01, 30.81], [-8.8, 1.52, 30.8], [-3.41, 6.51, 29.28], [-0.98, 0.1, 29.43], [-0.85, 2.96, 29.6], [-3.33, 3.61, 29.19], [-0.11, 5.15, 29.05], [-4.55, 1.44, 28.84], [-4.52, 5.06, 28.79], [-9.71, 1.51, 29.14], [-5.83, 3.51, 28.6], [-8.39, 2.99, 28.56], [-8.37, 7.03, 28.92], [-5.88, 6.46, 28.74], [-2.51, 3.46, 26.49], [-2.63, 6.82, 26.34], [-7.12, 3.12, 27.33], [-7.24, 6.86, 27.51], [-1.07, 5.18, 26.97], [-3.49, 1.53, 26.85], [-6.37, 1.33, 27.28], [-7.42, 5.0, 26.85], [-0.74, 1.88, 27.24], [-3.99, 5.13, 27.0], [-7.98, 2.43, 25.64], [-8.79, 0.05, 26.49], [-9.22, 5.29, 25.47], [-9.66, 1.57, 25.78], [-0.96, 0.44, 24.75], [-0.81, 3.06, 24.8]], "largest_force_eV_per_A": 0.05}, "notes_on_the_results": {"warnings": ["Gd₂Ti₂O₇'s bare levels, and so the dipole, are those of its partly filled plane, and may be far from a real surface's. So may the line-up, where the crystals hardly bond."]}, "run_times": ["structure search with the learned potential PET-MAD and D3 (272 atoms): 1,177 s on 16 vCPUs (AMD EPYC).", "r²SCAN+rVV10 potentials and edges of a bulk crystal in our DFT code (20 atoms): 5 s on 16 vCPUs (AMD EPYC).", "HSE06 band edges of a bulk crystal in our DFT code (20 atoms): 11 s on 16 vCPUs (AMD EPYC).", "r²SCAN+rVV10 potentials and edges of a bulk crystal in our DFT code (22 atoms): 9 s on 16 vCPUs (AMD EPYC).", "HSE06 band edges of a bulk crystal in our DFT code (22 atoms): 91 s on 60 vCPUs (AMD EPYC).", "r²SCAN+rVV10 relaxation of a slab in our DFT code, 2 runs (132 to 272 atoms): 471 to 2,548 s each on 16 vCPUs (AMD EPYC).", "r²SCAN+rVV10 single point of a slab in our DFT code, 2 runs (132 to 272 atoms): 297 to 1,865 s each on 16 vCPUs (Intel Xeon).", "r²SCAN+rVV10 relaxation of a slab in our DFT code (140 atoms): 76 s on 16 vCPUs (AMD EPYC).", "r²SCAN+rVV10 single point of a slab in our DFT code (140 atoms): 89 s on 16 vCPUs (Intel Xeon)."]}